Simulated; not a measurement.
{"formula": "Ra2ThS6", "space_group": "P4_2/nmc", "property": "orbital make-up of the electronic states", "method": {"name": "r²SCAN+rVV10, with Löwdin's projections of the states", "program": "our DFT code", "known_error": "In our tests on 61 crystals, our DFT code and VASP agreed within 0.05 eV on a centre and 1 point on a share nine times in ten, but another choice of orbitals often changes a share by 10 to 60% of itself, and typically moves a centre by 0.1 eV, or by 0.3 for an early metal's d and 0.7 for a metal's p."}, "notes": ["Our DFT code projects the states on free atoms' orbitals, made orthogonal by Löwdin's method, and our own script averages over energy, so counts and shares are approximate.", "A shell's centre is the mean energy of the middle 80% of its filled states, over all its element's atoms, and its marks are the means around their 10% and 90% points. Its count includes its share of the bonds, so a formally empty shell has one too.", "Energies are from the valence-band top, and states are counted down to −12 eV, or −17 for Th 6d and S 3p. A shell may have gaps between its marks, so its centre is a mean and needn't be a level. Weight in a distant band can pull a mark far out, and the centre too.", "The shares of the highest filled and the lowest empty state are means over any states that are degenerate with them. Those within 0.3 eV can differ, since a flatter band nearby can outweigh that state.", "In reality the 5f states of Th are much changed by spin–orbit coupling and by correlation, which are left out, so their figures are only a rough guide.", "The rest of the states lies in shells that aren't named, such as most elements' outer s, or in no orbital, as between the atoms. Most metals' empty p shells aren't projected on, so their neighbours' counts and shares take in part of that weight.", "The empty d shell of Ra is projected on for the shares, and not for the counts.", "The d shells of Ra and Th are wide enough to take in part of the neighbours' states, so their weight in the filled states can be too high.", "The f shell of Th is empty in the free atom, so its count is mixed in from other states, and its weight in the filled states depends much on the projection.", "These states are calculated without spin–orbit coupling, which would split Th 5f and Th 6d.", "The remaining notes are on the crystal's structure and ground state.", "Nearly all the compounds of Ra from which the hull is built are copies of like elements' compounds, so a missing competing phase is likelier than usual.", "The gap in r²SCAN+rVV10 is typically 20 to 30% too narrow, by our tests."], "structure": {"origin_choice": 2, "cell": {"a": 5.577, "c": 16.223}, "sites": [["Ra", "4c", 0.75, 0.25, 0.1141], ["Th", "2a", 0.75, 0.25, 0.75], ["S", "4d", 0.25, 0.25, 0.2267], ["S", "8g", 0.25, 0.5629, 0.4164]], "relaxed_in": "r²SCAN+rVV10", "starting_structure": "a guess, made by putting other elements into another crystal's structure, with its cell estimated from like compounds, by learned potentials and a fit to DFT's volumes"}, "values": {"filled_shells": {"Th 6d": {"electrons_per_atom": 2.4, "centre_eV": null, "lower_mark_eV": null, "upper_mark_eV": -1.3}, "Th 5f": {"electrons_per_atom": 0.7, "centre_eV": -1.45, "lower_mark_eV": -5.4, "upper_mark_eV": -0.5}, "S 3p": {"electrons_per_atom": 4.7, "centre_eV": -2.28, "lower_mark_eV": -5.0, "upper_mark_eV": -0.5}}, "shares_within_0.3_eV_of_the_valence_band_top_percent": {"S 3p": 89, "Ra 6d": 4, "Th 5f": 2, "Th 6d": 1, "the rest": 4}, "shares_within_0.3_eV_of_the_conduction_band_bottom_percent": {"S 3p": 59, "Ra 6d": 18, "Th 6d": 2, "Th 5f": 1, "the rest": 19}, "shares_of_the_highest_filled_state_percent": {"S 3p": 93, "Th 6d": 2, "Th 5f": 1, "Ra 6d": 1, "the rest": 3}, "shares_of_the_lowest_empty_state_percent": {"S 3p": 56, "Ra 6d": 20, "Th 6d": 3, "Th 5f": 1, "the rest": 20}}, "ground_state": {"method": "r²SCAN+rVV10", "program": "our DFT code", "energy_above_hull_meV_per_atom": 0, "magnetic_order": "none"}, "notes_on_the_results": {"notes": ["Part of Th 6d lies far down, among the s bands, which pull its lower mark down to −12.1 eV, and can pull its centre too, which comes out at −4.03 eV, so neither is given as a value."]}, "run_times": {"this_property": ["Our DFT code, r²SCAN+rVV10 single point with density of states, 2 runs (18 atoms, 75 k-points, 400-point k-mesh for the density of states): 41 to 57 s each on 16 vCPUs (Intel Xeon).", "Of these, the runs added for the analysis of the shells (methods run: r²SCAN+rVV10) used 11 vCPU-minutes.", "Of these, the runs added for the analysis of the band edges (methods run: r²SCAN+rVV10) used 15 vCPU-minutes.", "A calculation may also rest on runs that weren't added for it."]}}